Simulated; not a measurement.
{"series": "On bare amorphous Al₂O₃, one Al atom takes 3 Cl and then one CO after another", "what_changes": "their number", "about": "These values are gathered from the members' own records, and the series may have further members that aren't given here. A pair of members is compared in the methods that have both. The methods disagree on it if two put it in opposite orders, each by more than any stated margin, and it's otherwise too close to tell if one is within that margin. Signs are counted likewise. A percentage is null where the mean size is within the margin. Agreement between methods doesn't show that they're right.", "quantities": [{"quantity": "the energy to take up the last ligand, in eV", "methods_and_checks": ["A model of a step in thermal atomic layer etching. Materials and reagents are varied systematically, so this pair needn't be a known or workable etch. Each value is the energy of its equation's right side less the left, so a large positive one is a very unfavourable step. What isn't in square brackets is a gas. Each gas is the one written molecule, though some would condense or form dimers, as those of Al and Ga do strongly. Plane-wave PAW DFT, with no zero-point terms. Learned potentials proposed the structures, r²SCAN+rVV10 converged them, and any other method is a single point on those. RPBE has no dispersion term, so can put a state that dispersion binds, as it does a large adsorbed molecule, far too high. This sort of step hasn't been checked against measurements on surfaces. With two or more ligands on the atom, one search alone can miss a far lower form. "], "members": [{"member": "1", "note": "[Al with 3 Cl, 3 H] + CO → [Al with 3 Cl and 1 CO, 3 H]. With 3 Cl, 1 proton lies under the surface, and no way there was calculated. So that state's energy isn't that of binding on top. With 3 Cl, 1 of the surface's own O has changed site. That state's energy includes this, on which the methods can differ much. With 3 Cl, the Al atom has moved 2.4 Å from its site. With 3 Cl and 1 CO, 1 proton lies under the surface, and no way there was calculated. So that state's energy isn't that of binding on top. With 3 Cl and 1 CO, 1 of the surface's own O has changed site. That state's energy includes this, on which the methods can differ much. With 3 Cl and 1 CO, the Al atom has moved 2.4 Å from its site, and is already partly removed. By a learned potential, the surface with 3 Cl on its Al atom and 3 H on its O atoms is metastable by about 0.7 eV. Its own record lists a doubt.", "r²SCAN+rVV10": -0.31, "HSE06-D3(BJ)": -0.25, "rev-vdW-DF2": -0.26, "RPBE": 0.11, "ωB97M-V": -0.17}, {"member": "2", "note": "[Al with 3 Cl and 1 CO, 3 H] + CO → [Al with 3 Cl and 2 CO, 3 H]. With 3 Cl and 1 CO, 1 proton lies under the surface, and no way there was calculated. So that state's energy isn't that of binding on top. With 3 Cl and 1 CO, 1 of the surface's own O has changed site. That state's energy includes this, on which the methods can differ much. With 3 Cl and 1 CO, the Al atom has moved 2.4 Å from its site, and is already partly removed. With 3 Cl and 2 CO, 1 of the surface's own O has changed site. That state's energy includes this, on which the methods can differ much. With 3 Cl and 2 CO, the Al atom has moved 3.4 Å from its site, and is already partly removed. In r²SCAN+rVV10 the last CO's uptake costs energy. Only forms that hold it on this Al atom were counted, so that state may be a forced one, whose energy includes the cost of opening the site, or a lower form was missed. The bonds that tie the atom to the surface fall from 2 to 1. By a learned potential, the surface with 3 Cl and 2 CO on its Al atom and 3 H on its O atoms is metastable by about 0.7 eV. Its own record lists a doubt.", "r²SCAN+rVV10": 0.36, "HSE06-D3(BJ)": 0.4, "rev-vdW-DF2": 0.29, "RPBE": 0.32, "ωB97M-V": 0.56}], "agreement": {"margin": 0.03, "all methods but RPBE": {"on_each_member's_sign": {"agree": 2, "disagree": 0}, "on_each_pair's_order": {"agree": 1, "disagree": 0}}, "all methods": {"on_each_member's_sign": {"agree": 1, "disagree": 1}, "on_each_pair's_order": {"agree": 1, "disagree": 0}}, "HSE06-D3(BJ) against r²SCAN+rVV10": {"on_each_member's_sign": {"agree": 2, "disagree": 0}, "on_each_pair's_order": {"agree": 1, "disagree": 0}, "mean_difference": 0.05, "mean_absolute_difference_as_percent_of_the_mean_size": 14.9, "mean_absolute_difference_in_changes_between_members_as_percent_of_their_mean_size": 3.0}, "rev-vdW-DF2 against r²SCAN+rVV10": {"on_each_member's_sign": {"agree": 2, "disagree": 0}, "on_each_pair's_order": {"agree": 1, "disagree": 0}, "mean_difference": -0.01, "mean_absolute_difference_as_percent_of_the_mean_size": 17.9, "mean_absolute_difference_in_changes_between_members_as_percent_of_their_mean_size": 17.9}, "ωB97M-V against r²SCAN+rVV10": {"on_each_member's_sign": {"agree": 2, "disagree": 0}, "on_each_pair's_order": {"agree": 1, "disagree": 0}, "mean_difference": 0.17, "mean_absolute_difference_as_percent_of_the_mean_size": 50.7, "mean_absolute_difference_in_changes_between_members_as_percent_of_their_mean_size": 9.0}, "RPBE against r²SCAN+rVV10": {"on_each_member's_sign": {"agree": 1, "disagree": 1}, "on_each_pair's_order": {"agree": 1, "disagree": 0}, "mean_difference": 0.19, "mean_absolute_difference_as_percent_of_the_mean_size": 68.7, "mean_absolute_difference_in_changes_between_members_as_percent_of_their_mean_size": 68.7}}}, {"quantity": "the energy for the atom to leave with its ligands, in eV", "methods_and_checks": ["A model of a step in thermal atomic layer etching. Materials and reagents are varied systematically, so this pair needn't be a known or workable etch. Each value is the energy of its equation's right side less the left, so a large positive one is a very unfavourable step. What isn't in square brackets is a gas. Each gas is the one written molecule, though some would condense or form dimers, as those of Al and Ga do strongly. Plane-wave PAW DFT, with no zero-point terms. Learned potentials proposed the structures, r²SCAN+rVV10 converged them, and any other method is a single point on those. RPBE has no dispersion term, so can put a state that dispersion binds, as it does a large adsorbed molecule, far too high. This sort of step hasn't been checked against measurements on surfaces. With two or more ligands on the atom, one search alone can miss a far lower form. "], "members": [{"member": "1", "note": "[Al with 3 Cl and 1 CO, 3 H] → [vacancy, 3 H] + AlCl₃(CO). With 3 Cl and 1 CO, 1 proton lies under the surface, and no way there was calculated. So that state's energy isn't that of binding on top. With 3 Cl and 1 CO, 1 of the surface's own O has changed site. That state's energy includes this, on which the methods can differ much. With 3 Cl and 1 CO, the Al atom has moved 2.4 Å from its site, and is already partly removed. Around the vacancy, 1 of the surface's own O has changed site. That state's energy includes this, on which the methods can differ much. Its own record lists a doubt.", "r²SCAN+rVV10": 2.96, "HSE06-D3(BJ)": 3.03, "rev-vdW-DF2": 2.66, "RPBE": 1.28, "ωB97M-V": 3.06}, {"member": "2", "note": "[Al with 3 Cl and 2 CO, 3 H] → [vacancy, 3 H] + AlCl₃(CO)₂. With 3 Cl and 2 CO, 1 of the surface's own O has changed site. That state's energy includes this, on which the methods can differ much. With 3 Cl and 2 CO, the Al atom has moved 3.4 Å from its site, and is already partly removed. In r²SCAN+rVV10 the last CO's uptake costs energy. Only forms that hold it on this Al atom were counted, so that state may be a forced one, whose energy includes the cost of opening the site, or a lower form was missed. The bonds that tie the atom to the surface fall from 2 to 1. Around the vacancy, 1 of the surface's own O has changed site. That state's energy includes this, on which the methods can differ much. By a learned potential, the surface with 3 Cl and 2 CO on its Al atom and 3 H on its O atoms is metastable by about 0.7 eV. Its own record lists a doubt.", "r²SCAN+rVV10": 2.25, "HSE06-D3(BJ)": 2.31, "rev-vdW-DF2": 2.07, "RPBE": 0.85, "ωB97M-V": 2.27}], "agreement": {"margin": 0.03, "all methods but RPBE": {"on_each_member's_sign": {"agree": 2, "disagree": 0}, "on_each_pair's_order": {"agree": 1, "disagree": 0}}, "all methods": {"on_each_member's_sign": {"agree": 2, "disagree": 0}, "on_each_pair's_order": {"agree": 1, "disagree": 0}}, "HSE06-D3(BJ) against r²SCAN+rVV10": {"on_each_member's_sign": {"agree": 2, "disagree": 0}, "on_each_pair's_order": {"agree": 1, "disagree": 0}, "mean_difference": 0.065, "mean_absolute_difference_as_percent_of_the_mean_size": 2.5, "mean_absolute_difference_in_changes_between_members_as_percent_of_their_mean_size": 1.4}, "rev-vdW-DF2 against r²SCAN+rVV10": {"on_each_member's_sign": {"agree": 2, "disagree": 0}, "on_each_pair's_order": {"agree": 1, "disagree": 0}, "mean_difference": -0.24, "mean_absolute_difference_as_percent_of_the_mean_size": 9.2, "mean_absolute_difference_in_changes_between_members_as_percent_of_their_mean_size": 16.9}, "ωB97M-V against r²SCAN+rVV10": {"on_each_member's_sign": {"agree": 2, "disagree": 0}, "on_each_pair's_order": {"agree": 1, "disagree": 0}, "mean_difference": 0.06, "mean_absolute_difference_as_percent_of_the_mean_size": 2.3, "mean_absolute_difference_in_changes_between_members_as_percent_of_their_mean_size": 11.3}, "RPBE against r²SCAN+rVV10": {"on_each_member's_sign": {"agree": 2, "disagree": 0}, "on_each_pair's_order": {"agree": 1, "disagree": 0}, "mean_difference": -1.54, "mean_absolute_difference_as_percent_of_the_mean_size": 59.1, "mean_absolute_difference_in_changes_between_members_as_percent_of_their_mean_size": 39.4}}}, {"quantity": "the energy of the whole removal from this site, in eV", "methods_and_checks": ["A model of a step in thermal atomic layer etching. Materials and reagents are varied systematically, so this pair needn't be a known or workable etch. Each value is the energy of its equation's right side less the left, so a large positive one is a very unfavourable step. What isn't in square brackets is a gas. Each gas is the one written molecule, though some would condense or form dimers, as those of Al and Ga do strongly. Plane-wave PAW DFT, with no zero-point terms. Learned potentials proposed the structures, r²SCAN+rVV10 converged them, and any other method is a single point on those. RPBE has no dispersion term, so can put a state that dispersion binds, as it does a large adsorbed molecule, far too high. This sort of step hasn't been checked against measurements on surfaces. With two or more ligands on the atom, one search alone can miss a far lower form. "], "members": [{"member": "1", "note": "[surface] + 3 HCl + CO → [vacancy, 3 H] + AlCl₃(CO). Around the vacancy, 1 of the surface's own O has changed site. That state's energy includes this, on which the methods can differ much. Its own record lists a doubt.", "r²SCAN+rVV10": -2.72, "HSE06-D3(BJ)": -2.6, "rev-vdW-DF2": -2.45, "RPBE": -2.2, "ωB97M-V": -2.43}, {"member": "2", "note": "[surface] + 3 HCl + 2 CO → [vacancy, 3 H] + AlCl₃(CO)₂. Around the vacancy, 1 of the surface's own O has changed site. That state's energy includes this, on which the methods can differ much. Its own record lists a doubt.", "r²SCAN+rVV10": -3.08, "HSE06-D3(BJ)": -2.92, "rev-vdW-DF2": -2.75, "RPBE": -2.31, "ωB97M-V": -2.65}], "agreement": {"margin": 0.03, "all methods but RPBE": {"on_each_member's_sign": {"agree": 2, "disagree": 0}, "on_each_pair's_order": {"agree": 1, "disagree": 0}}, "all methods": {"on_each_member's_sign": {"agree": 2, "disagree": 0}, "on_each_pair's_order": {"agree": 1, "disagree": 0}}, "HSE06-D3(BJ) against r²SCAN+rVV10": {"on_each_member's_sign": {"agree": 2, "disagree": 0}, "on_each_pair's_order": {"agree": 1, "disagree": 0}, "mean_difference": 0.14, "mean_absolute_difference_as_percent_of_the_mean_size": 4.8, "mean_absolute_difference_in_changes_between_members_as_percent_of_their_mean_size": 11.1}, "rev-vdW-DF2 against r²SCAN+rVV10": {"on_each_member's_sign": {"agree": 2, "disagree": 0}, "on_each_pair's_order": {"agree": 1, "disagree": 0}, "mean_difference": 0.3, "mean_absolute_difference_as_percent_of_the_mean_size": 10.3, "mean_absolute_difference_in_changes_between_members_as_percent_of_their_mean_size": 16.7}, "ωB97M-V against r²SCAN+rVV10": {"on_each_member's_sign": {"agree": 2, "disagree": 0}, "on_each_pair's_order": {"agree": 1, "disagree": 0}, "mean_difference": 0.36, "mean_absolute_difference_as_percent_of_the_mean_size": 12.4, "mean_absolute_difference_in_changes_between_members_as_percent_of_their_mean_size": 38.9}, "RPBE against r²SCAN+rVV10": {"on_each_member's_sign": {"agree": 2, "disagree": 0}, "on_each_pair's_order": {"agree": 1, "disagree": 0}, "mean_difference": 0.645, "mean_absolute_difference_as_percent_of_the_mean_size": 22.2, "mean_absolute_difference_in_changes_between_members_as_percent_of_their_mean_size": 69.4}}}]}